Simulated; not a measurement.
{"series": "Adsorption of the radicals CH3, NH2, OH and F on amorphous SiO₂ with 2.1 OSiMe₃ and 2.1 OH per nm²", "what_changes": "the element", "about": "These values are gathered from the members' own records, and the series may have further members that aren't given here. A pair of members is compared in the methods that have both. The methods disagree on it if two put it in opposite orders, each by more than any stated margin, and it's otherwise too close to tell if one is within that margin. Signs are counted likewise. A percentage is null where the mean size is within the margin. Agreement between methods doesn't show that they're right.", "quantities": [{"quantity": "adsorption energy, in eV", "methods_and_checks": ["Plane-wave PAW DFT, with one adsorbate in a periodic slab's cell. A learned potential proposed the poses, r²SCAN+rVV10 relaxed the best, and the other functionals took its lowest structure, which they relaxed again on metals and left as it was elsewhere, so another form may be lower in them. Each value is for the lowest structure found in which the adsorbate stays whole, counted from the clean slab and the free adsorbate, and is negative for binding. A member that reacted in every start, or in effect in its lowest structure, is missing. Reactions weren't searched for and no barrier was calculated, so a member with no remark on a lower product may be only metastable too. Members can also differ in their cell, as each one's coverage shows, and unlike surfaces in their slab's thickness and in how fully they're ended."], "members": [{"member": "NH2", "note": "0.7 per nm²; hydrogen-bonded, reaching below the outermost atoms; counted from a metastable form of the clean slab; the search also met a lower product of a reaction, at -1.01 eV in r²SCAN+rVV10; its class is unchecked against measurements; its own record has a doubt", "r²SCAN+rVV10": -0.62, "rev-vdW-DF2": -0.58, "RPBE-D3": -0.48, "HSE06-D3": -0.59, "ωB97M-V": -0.55}, {"member": "OH", "note": "0.7 per nm²; O bonded to the surface's Si at 1.65 Å, reaching below the outermost atoms; counted from a metastable form of the clean slab; its class is unchecked against measurements; its own record has a doubt", "r²SCAN+rVV10": -0.47, "rev-vdW-DF2": -0.81, "RPBE-D3": -0.45, "HSE06-D3": -0.05, "ωB97M-V": 0.17}, {"member": "F", "note": "0.7 per nm²; F bonded to the surface's Si at 1.58 Å, with 1 Si–O bond of the slab opened, reaching below the outermost atoms; counted from a metastable form of the clean slab; the search also met a lower product of a reaction, at -3.28 eV in r²SCAN+rVV10; its class is unchecked against measurements", "r²SCAN+rVV10": -1.78, "rev-vdW-DF2": -1.96, "RPBE-D3": -1.8, "HSE06-D3": -1.49, "ωB97M-V": -1.51}], "agreement": {"margin": 0.05, "all methods": {"on_each_member's_sign": {"agree": 2, "disagree": 1}, "on_each_pair's_order": {"agree": 2, "disagree": 1}}, "rev-vdW-DF2 against r²SCAN+rVV10": {"on_each_member's_sign": {"agree": 3, "disagree": 0}, "on_each_pair's_order": {"agree": 2, "disagree": 1}, "mean_difference": -0.16, "mean_absolute_difference_as_percent_of_the_mean_size": 19.5, "mean_absolute_difference_in_changes_between_members_as_percent_of_their_mean_size": 29.0}, "RPBE-D3 against r²SCAN+rVV10": {"on_each_member's_sign": {"agree": 3, "disagree": 0}, "on_each_pair's_order": {"agree": 2, "disagree": 0, "too_close_to_tell": 1}, "mean_difference": 0.0467, "mean_absolute_difference_as_percent_of_the_mean_size": 6.3, "mean_absolute_difference_in_changes_between_members_as_percent_of_their_mean_size": 12.2}, "HSE06-D3 against r²SCAN+rVV10": {"on_each_member's_sign": {"agree": 2, "disagree": 0, "too_close_to_tell": 1}, "on_each_pair's_order": {"agree": 3, "disagree": 0}, "mean_difference": 0.247, "mean_absolute_difference_as_percent_of_the_mean_size": 25.8, "mean_absolute_difference_in_changes_between_members_as_percent_of_their_mean_size": 29.8}, "ωB97M-V against r²SCAN+rVV10": {"on_each_member's_sign": {"agree": 2, "disagree": 1}, "on_each_pair's_order": {"agree": 3, "disagree": 0}, "mean_difference": 0.327, "mean_absolute_difference_as_percent_of_the_mean_size": 34.1, "mean_absolute_difference_in_changes_between_members_as_percent_of_their_mean_size": 43.5}}}]}